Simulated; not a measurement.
{"series": "Ir in conducting borides, oxides and phosphides, between the sites", "what_changes": "the host", "about": "These values are gathered from the members' own records, and the series may have further members that aren't given here. A pair of members is compared in the methods that have both. The methods disagree on it if two put it in opposite orders, each by more than any stated margin, and it's otherwise too close to tell if one is within that margin. Signs are counted likewise. A percentage is null where the mean size is within the margin. Agreement between methods doesn't show that they're right.", "quantities": [{"quantity": "the solution energy from the guest's element, in eV", "methods_and_checks": [{"for": ["TiB₂", "ZrB₂", "NbB₂", "MoP", "HfB₂"], "about": "Calculated in the DFT code at 0 K, at r²SCAN's structures, which began from a learned potential's search. The other methods are single points. These solution energies haven't been checked against measurements."}, {"for": ["RuO₂"], "about": "The other methods are single points. These solution energies haven't been checked against measurements."}], "members": [{"member": "TiB₂", "note": "In its lowest form the guest has taken a host atom's site, and pushed that atom out. Its own record lists a doubt.", "r²SCAN": 10.09, "PBEsol": 10.15, "RPBE": 9.66, "optB86b-vdW": 9.98}, {"member": "ZrB₂", "note": "In its lowest form the guest has taken a host atom's site, and pushed that atom out. Its own record lists a doubt.", "r²SCAN": 7.55, "PBEsol": 7.99, "RPBE": 7.45, "optB86b-vdW": 7.72}, {"member": "NbB₂", "note": "In its lowest form the guest has taken a host atom's site, and pushed that atom out. Its own record lists a doubt.", "r²SCAN": 6.3, "PBEsol": 6.69, "RPBE": 6.2, "optB86b-vdW": 6.39}, {"member": "MoP", "r²SCAN": 5.53, "PBEsol": 5.66, "RPBE": 5.28, "optB86b-vdW": 5.51}, {"member": "RuO₂"}, {"member": "HfB₂", "note": "In its lowest form the guest has taken a host atom's site, and pushed that atom out. Its own record lists a doubt.", "r²SCAN": 8.48, "PBEsol": 8.79, "RPBE": 8.06, "optB86b-vdW": 8.47}]}, {"quantity": "the migration barrier as an interstitial, along the easiest direction, in eV", "methods_and_checks": [{"for": ["TiB₂", "ZrB₂", "NbB₂", "MoP", "HfB₂"], "about": "Calculated in the DFT code at 0 K, at r²SCAN's structures, which began from a learned potential's search. The other methods are single points. Interstitials' barriers in compounds haven't been checked against measurements."}, {"for": ["RuO₂"], "about": "The other methods are single points. Interstitials' barriers in compounds haven't been checked against measurements."}], "members": [{"member": "TiB₂", "note": "In its lowest form the guest has taken a host atom's site, and pushed that atom out. Its own record lists a doubt.", "r²SCAN": 1.73, "PBEsol": 1.72, "RPBE": 1.69, "optB86b-vdW": 1.63}, {"member": "ZrB₂", "note": "In its lowest form the guest has taken a host atom's site, and pushed that atom out. Its own record lists a doubt.", "r²SCAN": 3.72, "PBEsol": 3.67, "RPBE": 3.55, "optB86b-vdW": 3.63}, {"member": "NbB₂", "note": "In its lowest form the guest has taken a host atom's site, and pushed that atom out. Its own record lists a doubt.", "r²SCAN": 4.36, "PBEsol": 4.26, "RPBE": 4.2, "optB86b-vdW": 4.16}, {"member": "MoP", "r²SCAN": 2.03, "PBEsol": 1.94, "RPBE": 1.85, "optB86b-vdW": 1.88}, {"member": "RuO₂"}, {"member": "HfB₂", "note": "In its lowest form the guest has taken a host atom's site, and pushed that atom out. Its own record lists a doubt.", "r²SCAN": 4.17, "PBEsol": 3.88, "RPBE": 4.14, "optB86b-vdW": 3.99}]}]}